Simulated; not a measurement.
{"series": "Adsorption of the dimethylaminosilanes on Si₀.₅Ge₀.₅(100), with OH on each dimer's Si and H on its Ge, on alternate sides of the row", "what_changes": "the number of amino groups", "about": "These values are gathered from the members' own records, and the series may have further members that aren't given here. A pair of members is compared in the methods that have both. The methods disagree on it if two put it in opposite orders, each by more than any stated margin, and it's otherwise too close to tell if one is within that margin. Signs are counted likewise. A percentage is null where the mean size is within the margin. Agreement between methods doesn't show that they're right.", "quantities": [{"quantity": "adsorption energy, in eV", "methods_and_checks": ["Plane-wave PAW DFT, with one adsorbate in a periodic slab's cell. A learned potential proposed the poses, r²SCAN+rVV10 relaxed the best, and the other functionals took its lowest structure, which they relaxed again on metals and left as it was elsewhere, so another form may be lower in them. Each value is for the lowest structure found in which the adsorbate stays whole, counted from the clean slab and the free adsorbate, and is negative for binding. A member that reacted in every start, or in effect in its lowest structure, is missing. Reactions weren't searched for and no barrier was calculated, so a member with no remark on a lower product may be only metastable too. Members can also differ in their cell, as each one's coverage shows, and unlike surfaces in their slab's thickness and in how fully they're ended."], "members": [{"member": "SiH4", "note": "0.8 per nm²; no bond to the surface; its class is unchecked against measurements", "r²SCAN+rVV10": -0.29, "rev-vdW-DF2": -0.27, "RPBE-D3": -0.24, "HSE06-D3": -0.37, "ωB97M-V": -0.35}, {"member": "SiH3(NMe2)", "note": "0.8 per nm²; hydrogen-bonded; its class is unchecked against measurements", "r²SCAN+rVV10": -0.69, "rev-vdW-DF2": -0.67, "RPBE-D3": -0.62, "HSE06-D3": -0.75, "ωB97M-V": -0.69}, {"member": "SiH(NMe2)3", "note": "0.8 per nm²; hydrogen-bonded; its class is unchecked against measurements", "r²SCAN+rVV10": -0.85, "rev-vdW-DF2": -0.79, "RPBE-D3": -0.74, "HSE06-D3": -0.93, "ωB97M-V": -0.89}], "agreement": {"margin": 0.05, "all methods": {"on_each_member's_sign": {"agree": 3, "disagree": 0}, "on_each_pair's_order": {"agree": 3, "disagree": 0}}, "rev-vdW-DF2 against r²SCAN+rVV10": {"on_each_member's_sign": {"agree": 3, "disagree": 0}, "on_each_pair's_order": {"agree": 3, "disagree": 0}, "mean_difference": 0.0333, "mean_absolute_difference_as_percent_of_the_mean_size": 5.5, "mean_absolute_difference_in_changes_between_members_as_percent_of_their_mean_size": 7.1}, "RPBE-D3 against r²SCAN+rVV10": {"on_each_member's_sign": {"agree": 3, "disagree": 0}, "on_each_pair's_order": {"agree": 3, "disagree": 0}, "mean_difference": 0.0767, "mean_absolute_difference_as_percent_of_the_mean_size": 12.6, "mean_absolute_difference_in_changes_between_members_as_percent_of_their_mean_size": 10.7}, "HSE06-D3 against r²SCAN+rVV10": {"on_each_member's_sign": {"agree": 3, "disagree": 0}, "on_each_pair's_order": {"agree": 3, "disagree": 0}, "mean_difference": -0.0733, "mean_absolute_difference_as_percent_of_the_mean_size": 12.0, "mean_absolute_difference_in_changes_between_members_as_percent_of_their_mean_size": 3.6}, "ωB97M-V against r²SCAN+rVV10": {"on_each_member's_sign": {"agree": 3, "disagree": 0}, "on_each_pair's_order": {"agree": 3, "disagree": 0}, "mean_difference": -0.0333, "mean_absolute_difference_as_percent_of_the_mean_size": 5.5, "mean_absolute_difference_in_changes_between_members_as_percent_of_their_mean_size": 10.7}}}]}